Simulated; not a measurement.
{"series": "Paramagnetic pairs with Al on a site of Si in silicon, at the charge -1", "what_changes": "its partner (a small v is a vacancy)", "about": "These values are gathered from the members' own records, and the series may have further members that aren't given here. A pair of members is compared in the methods that have both. The methods disagree on it if two put it in opposite orders, each by more than any stated margin, and it's otherwise too close to tell if one is within that margin. Signs are counted likewise. A percentage is null where the mean size is within the margin. Agreement between methods doesn't show that they're right.", "quantities": [{"quantity": "the principal hyperfine coupling of ²⁹Si, for the shell and along the axis where it's largest in HSE06, in MHz", "methods_and_checks": ["These are calculated by DFT in VASP, in HSE06, a dielectric-dependent PBE0, r²SCAN and PBEsol, all at HSE06's static structure, with no spin–orbit coupling. Even in the hybrids, a small isotropic part can be off by tens of per cent or more for that reason, as each record's tests on radicals show. Each cell has one k-point. For the same spin density a coupling goes as 1/S. Against measured couplings, HSE06's median error in size was 7% for nuclei other than transition-metal guests' own, which passed our check, and 39% for those, which missed it: d³ and d⁵ ions were too small, and the d⁷ and d⁸ ions of Co, Ni and Cu too large."], "members": [{"member": "Al_Si, S = 1/2", "note": "In PBEsol this coupling differs between the one k-point and a mesh by 15% of the larger.", "HSE06": -23.5, "DD-PBE0": -22.4, "r²SCAN": -26.2, "PBEsol": -21.8}, {"member": "Au_Si, S = 1/2", "note": "its own record has a further note. The energy changes little in HSE06 as the spin is shared otherwise among its atoms, so a real centre may share it otherwise, or show an average.", "HSE06": -211.0, "DD-PBE0": -184.0, "r²SCAN": -205.0, "PBEsol": -155.0}, {"member": "B_Si, S = 1/2", "note": "its spin is spread widely. In PBEsol this coupling differs between the one k-point and a mesh by 16% of the larger.", "HSE06": -35.5, "DD-PBE0": -28.4, "r²SCAN": -34.4, "PBEsol": -24.4}, {"member": "Ga_Si, S = 1/2", "note": "In PBEsol this coupling differs between the one k-point and a mesh by 13% of the larger.", "HSE06": -28.6, "DD-PBE0": -27.0, "r²SCAN": -31.4, "PBEsol": -25.8}, {"member": "In_Si, S = 1/2", "note": "In PBEsol this coupling differs between the one k-point and a mesh by 12% of the larger.", "HSE06": -27.1, "DD-PBE0": -26.2, "r²SCAN": -30.2, "PBEsol": -25.5}, {"member": "N_Si, S = 1/2", "note": "In PBEsol this coupling differs between the one k-point and a mesh by 15% of the larger.", "HSE06": -386.0, "DD-PBE0": -331.0, "r²SCAN": -409.0, "PBEsol": -263.0}, {"member": "v_Si, S = 1", "note": "another state is close; its own record has a further note. The energy changes little in HSE06 as the spin is shared otherwise among its atoms, so a real centre may share it otherwise, or show an average.", "HSE06": -160.0, "DD-PBE0": -139.0, "r²SCAN": -158.0, "PBEsol": -122.0}], "agreement": {"margin": 1.0, "all methods": {"on_each_member's_sign": {"agree": 7, "disagree": 0}, "on_each_pair's_order": {"agree": 18, "disagree": 2, "too_close_to_tell": 1}}, "DD-PBE0 against HSE06": {"on_each_member's_sign": {"agree": 7, "disagree": 0}, "on_each_pair's_order": {"agree": 20, "disagree": 0, "too_close_to_tell": 1}, "mean_difference": 16.2, "mean_absolute_difference_as_percent_of_the_mean_size": 13.0, "mean_absolute_difference_in_changes_between_members_as_percent_of_their_mean_size": 14.7}, "r²SCAN against HSE06": {"on_each_member's_sign": {"agree": 7, "disagree": 0}, "on_each_pair's_order": {"agree": 21, "disagree": 0}, "mean_difference": -3.21, "mean_absolute_difference_as_percent_of_the_mean_size": 4.7, "mean_absolute_difference_in_changes_between_members_as_percent_of_their_mean_size": 6.4}, "PBEsol against HSE06": {"on_each_member's_sign": {"agree": 7, "disagree": 0}, "on_each_pair's_order": {"agree": 18, "disagree": 2, "too_close_to_tell": 1}, "mean_difference": 33.5, "mean_absolute_difference_as_percent_of_the_mean_size": 26.9, "mean_absolute_difference_in_changes_between_members_as_percent_of_their_mean_size": 32.0}}}]}